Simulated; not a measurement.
{"property": "segregation of a dopant, solute or vacancy to a planar fault", "host": "Al3Sc", "host_structure": "L1₂", "fault": "coherent twin boundary on (1 1 1)", "guest": "Ge on a site of Al", "series": ["Guests on sites of Al at the coherent twin boundary on (1 1 1) in L1₂ Al3Sc"], "definition": "A segregation energy is that of the cell with the guest at a site, less that with it at the reference, 7.1 Å from the fault's middle. A negative one means that the fault binds the guest. The crystal is mirrored across the boundary.", "method": "r²SCAN in VASP 6.6.1, with plane waves and PAW, in a fixed periodic cell of 168 sites, in which the faults lie 16 Å apart and the guest 10.0 Å from its images. The learned potential PET-MAD, which knows no charge, relaxed 12 starts, with the guest or its neighbours pushed off each site. r²SCAN relaxed every atom, from each ideal site, with no shake to break a start's symmetry. It took the PAW files Sc_sv, Al and Ge_d, and our own optimiser moved the atoms. Any Bader charges are critic2's, on VASP's grid, and any moments are within the PAW spheres. The plane waves had a cutoff of 390 eV, with Gaussian smearing of 0.2 eV, and energies are taken to zero width. It was relaxed on 3×3×1 k-points, and its energy is on 7×7×2. Each final structure was run with and without spin, on the coarser mesh, and the lower state kept. PBEsol and RPBE repeated the main sites as single points on r²SCAN's structures, at 390 and 390 eV. The structures were scaled by 0.997 for PBEsol and 1.012 for RPBE, which brings the pure host to that functional's own volume. There is no spin–orbit coupling, and no vibration or temperature. Neighbours are listed out to 3.52 Å, or to 1.22 times the nearest one's distance if that is more. The clean fault's and the perfect crystal's values are from smaller cells, with their own meshes and cutoffs.", "known_errors": "These segregation energies haven't been checked against measurements. Wider or longer cells, or denser k-meshes, moved the energies of ten substitutional solutes in nonmagnetic elemental metals by 0.005 eV (5%) on average, and at most by 0.02. Larger cells weren't tried in compounds. A search with three times the starts and no symmetry changed one of 13 cases drawn at random, none of them an interstitial, by over 0.01 eV. That was Ni in TiN, by 0.06, which can leave its site in several directions. A metal's expansion is an estimate, corrected by the finer mesh's stress and a guessed stiffness, and can differ by 0.05 Å from its relaxed structure's. Any checks and tests that are quoted were made in another program, our DFT code, on like cells. On six nonmagnetic solutes in metals, the two programs' segregation energies differed on average by 0.005 eV (6%) in r²SCAN, and 0.006 (9%) in PBEsol and RPBE.", "segregation_energy_on_the_site_nearest_the_fault's_middle_eV": {"r2SCAN": -0.11, "PBEsol": -0.078, "RPBE": -0.091}, "agreement": "The methods agree on the sign. They span 0.032, or 34% of their mean size.", "sites": [{"height_ang": 0.0, "segregation_energy_eV": {"r2SCAN": -0.11, "PBEsol": -0.078, "RPBE": -0.091}, "r2SCAN": {"without_the_guest": {"neighbours_ang": "2 Al at 2.743, 4 Al at 2.854, 2 Sc at 2.891, 2 Sc at 2.913, 2 Al at 3.035"}, "neighbours_ang": "2 Al at 2.677, 2 Sc at 2.842, 4 Al at 2.872, 2 Sc at 2.894, 2 Al at 3.188", "move_off_the_site_ang": 0.1, "bader_charge_e": -1.8, "segregation_on_the_coarser_mesh_eV": -0.097}}, {"height_ang": -2.34, "segregation_energy_eV": {"r2SCAN": 0.039, "PBEsol": 0.03, "RPBE": 0.03}, "r2SCAN": {"without_the_guest": {"neighbours_ang": "2 Al at 2.854, 2 Sc at 2.877, 2 Al at 2.884, 4 Al at 2.889, 2 Sc at 2.889"}, "neighbours_ang": "2 Sc at 2.824, 2 Sc at 2.838, 4 Al at 2.905, 2 Al at 2.911, 2 Al at 2.951", "move_off_the_site_ang": 0.02, "bader_charge_e": -1.4, "segregation_on_the_coarser_mesh_eV": 0.031}}, {"height_ang": -4.7, "segregation_energy_eV": {"r2SCAN": -0.009}, "r2SCAN": {"without_the_guest": {"neighbours_ang": "2 Al at 2.884, 6 Al at 2.890, 3 Sc at 2.890, 1 Sc at 2.898"}, "neighbours_ang": "4 Sc at 2.838, 2 Al at 2.921, 4 Al at 2.929, 2 Al at 2.936", "move_off_the_site_ang": 0.0, "bader_charge_e": -1.4, "segregation_on_the_coarser_mesh_eV": 0.002}}, {"height_ang": -7.06, "role": "the reference", "stands_at_eV": 0.0, "r2SCAN": {"without_the_guest": {"neighbours_ang": "3 Sc at 2.888, 8 Al at 2.889, 1 Sc at 2.896"}, "neighbours_ang": "3 Sc at 2.837, 1 Sc at 2.841, 2 Al at 2.925, 6 Al at 2.933", "move_off_the_site_ang": 0.01, "bader_charge_e": -1.4}}], "change_in_the_fault's_energy_for_each_percent_of_those_sites_mJ_per_m2": {"about": "It's an estimate for dilute guests spread at random, with no segregation. One part sums the energies on the 3 atomic planes of Al nearest the fault, and is uncertain by about 0.4, from the reference alone. The other is from the fault's own stress, as each per cent changes the lattice by −0.009%, taken as alike along all axes.", "r2SCAN": -0.4, "its_parts": {"from_the_sites": -0.5, "from_the_lattice": 0.2}}, "relaxation_volume_at_the_reference_from_the_cell's_pressure_r2SCAN_ang3": -0.6, "clean_fault_r2SCAN": {"energy_mJ_per_m2": 70.6, "expansion_along_the_normal_ang": -0.05, "volume_for_each_site_ang3": 17.01}, "perfect_crystal_r2SCAN": {"space_group": "Pm-3m (221)", "unstrained_cell_to_which_the_indices_refer": {"a_ang": 4.086, "b_ang": 4.086, "c_ang": 4.086, "alpha": 90.0, "beta": 90.0, "gamma": 90.0}, "bulk_modulus_at_fixed_shape_and_sites_GPa": 94}, "structures_r2SCAN": {"about": "The atoms are those nearest the guest, in Å from it, with z along the fault's normal.", "cell_ang": [[8.668, -5.004, 0.0], [0.0, 10.009, 0.0], [0.0, 0.0, 32.944]], "at_a_height_of_0.0_ang": ["Ge 0.000 0.000 0.000", "Al -1.313 2.333 0.000", "Al -2.677 -0.030 0.000", "Sc -1.250 -2.552 0.000", "Sc 1.586 2.359 0.000", "Al -1.306 -0.938 -2.379", "Al -1.306 -0.938 2.379", "Al 0.159 1.600 -2.379", "Al 0.159 1.600 2.379", "Sc 1.579 -0.912 -2.248", "Sc 1.579 -0.912 2.248", "Al 1.628 -2.741 0.000", "Al 3.188 -0.039 0.000", "Al -2.737 1.580 -2.341", "Al -2.737 1.580 2.341", "Al 0.164 -3.427 -2.335", "Al 0.164 -3.427 2.335", "Al 3.050 1.572 -2.335", "Al 3.050 1.572 2.335", "Sc -4.185 2.416 0.000", "Sc -1.280 4.076 -2.322", "Sc -1.280 4.076 2.322", "Sc -4.170 -0.930 -2.322", "Sc -4.170 -0.930 2.322", "Sc -1.286 0.742 -4.687", "Sc -1.286 0.742 4.687", "Al -2.725 -3.431 -2.334", "Al -2.725 -3.431 2.334", "Al 1.609 4.076 -2.334", "Al 1.609 4.076 2.334"], "at_the_reference": ["Ge 0.000 0.000 0.000", "Sc -1.418 -0.819 -2.316", "Sc 1.415 -2.459 -0.003", "Sc -1.423 2.455 -0.003", "Sc 1.412 0.815 2.326", "Al 2.925 0.001 -0.007", "Al 1.463 2.532 -0.007", "Al -0.016 -1.697 2.392", "Al 1.471 -0.836 -2.394", "Al -1.477 0.835 2.392", "Al 0.011 1.692 -2.394", "Al -1.471 -2.540 0.005", "Al -2.935 -0.004 0.005", "Al 2.875 -1.673 2.358", "Al -0.011 3.326 2.358", "Al 0.001 -3.332 -2.359", "Al -2.885 1.667 -2.359", "Al 2.890 1.669 -2.360", "Al -2.900 -1.674 2.358", "Al 4.320 0.829 2.360", "Al 2.878 3.327 2.360", "Al 1.428 -0.841 4.710", "Al -0.015 1.658 4.710", "Al -4.327 -0.830 -2.362", "Al -2.882 -3.332 -2.362", "Sc 4.331 2.500 -0.003", "Al 4.330 -2.505 -0.002", "Al -0.005 5.003 -0.002", "Al 1.432 -4.177 2.353", "Al 0.004 -1.660 -4.721"]}, "run_times": ["r²SCAN relaxation of the perfect crystal, in VASP (4 atoms): 449 s on 16 vCPUs (AMD EPYC).", "a search of a boundary's structures on the learned potential PET-MAD (56 atoms): 53 s on 16 vCPUs (AMD EPYC).", "r²SCAN relaxation of a fault, with single points of it and of the perfect crystal, in VASP (56 atoms): 11,438 s on 32 vCPUs (AMD EPYC).", "a search of a guest's sites and forms on the learned potential PET-MAD (168 atoms): 56 s on 16 vCPUs (AMD EPYC).", "r²SCAN runs of the wide cell without a guest, in VASP, 2 runs (168 atoms): 2,829 to 6,261 s each on 32 vCPUs (AMD EPYC).", "r²SCAN relaxation and single point of a guest at one site, in VASP, 4 runs (168 atoms): 8,444 to 15,964 s each on 32 vCPUs (AMD EPYC).", "PBEsol search for the perfect crystal's volume, in VASP (4 atoms): 79 s on 16 vCPUs (AMD EPYC).", "PBEsol single points on r²SCAN's structures, in VASP, 3 runs (168 atoms): 5,116 to 7,676 s each on 32 vCPUs (AMD EPYC, Intel Xeon).", "RPBE search for the perfect crystal's volume, in VASP (4 atoms): 104 s on 16 vCPUs (AMD EPYC).", "RPBE single points on r²SCAN's structures, in VASP, 3 runs (168 atoms): 5,279 to 8,620 s each on 32 vCPUs (AMD EPYC, Intel Xeon)."]}